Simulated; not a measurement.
{"material": "4H SiC(10-10) on P4₂/mnm TiO₂(110)", "family": "junctions of semiconductors and insulators", "design": {"substrate": "TiO2", "film": "SiC 4H", "fit": 1}, "method": "One abrupt interface between two stoichiometric slabs in vacuum, at 0 K, with the film strained to the substrate. Each crystal was relaxed beforehand in r²SCAN+rVV10 in VASP. The learned potential PET-MAD ranked its faces and endings, and with D3 chose the arrangement, and but for a ferromagnet set the film's thinning and inner displacements and each slab's far face, which DFT holds as they are. r²SCAN+rVV10 in our DFT code (PAW, 480 eV, dipole correction) relaxed up to 6 Å on each side of the interface, and the same atoms of each slab alone, for up to three pairs of endings. The values are those of the pair with the highest work of separation less what its two cuts cost in the potential. Band edges are those of the unstrained bulk crystals in HSE06, plus any spin–orbit shift from r²SCAN in VASP, lined up by the atoms' potentials in each slab's middle, and followed to the interface along any field there.", "check_against_measurements": {"summary": "The valence offsets were compared with published measurements on 103 pairs, whatever face was measured, and the conduction offsets on 40, many of them derived from measured gaps. They were 0.91 and 0.93 eV off (root mean square). Half of the valence offsets were within 0.38 eV, but 19 missed by over 1 eV, and the worst by 3.9 eV. Sorted afterwards, those with a face that is said to be made neutral by a partly filled plane, or with a warning of a field, did no better than predicting no change, and those with a gap of over 6 eV were about 1.2 eV off. The work and the dipole are unchecked. About a fifth of the library was added after this comparison: most of its magnets, ordered alloys and semimetals, every crystal of over 24 atoms, and those with Pr, Nd or a noble gas.", "properties": {"valence offset": {"bar": "missed, with a mean error in a change of 0.92 eV, against a bar of 0.35 and 1.76 for predicting no change", "least_change_taken_as_resolved": "0.95 eV"}, "conduction offset": {"bar": "missed, with a mean error in a change of 0.70 eV, against a bar of 0.35 and 1.42 for predicting no change", "least_change_taken_as_resolved": "0.95 eV"}}}, "warnings": ["Nothing tests whether the two crystals would react, or whether this interface could be grown. Other faces, endings or oxygen contents can give very different values."], "caution": "Some of these results are doubtful; see the notes after them.", "substrate": {"formula": "TiO2", "space_group": "P4_2/mnm", "lattice_lengths_A": [4.587, 4.587, 2.957], "face": "(110)", "cells_in_the_ending": 1, "outer_planes_before_relaxing": "O, Ti₂O₂ at 1.3 Å, O at 2.5 Å", "hse06_gap_eV": 3.37, "spin_orbit_coupling_included": false, "bare_ionisation_energy_eV": 8.07, "bare_electron_affinity_eV": 4.69}, "film": {"formula": "SiC", "space_group": "P6_3mc (4H)", "lattice_lengths_A": [3.074, 3.074, 10.063], "face": "(10-10)", "cells_in_the_ending": 1, "outer_planes_before_relaxing": "SiC, Si₂C₂ at 0.9 Å, SiC at 1.8 Å, SiC at 2.7 Å", "hse06_gap_eV": 3.14, "spin_orbit_coupling_included": false, "bare_ionisation_energy_eV": 6.08, "bare_electron_affinity_eV": 2.94}, "fit": "2 cells of SiC(10-10) on 3 of TiO₂(110), with [1-210] along [001], in 57.6 Å² and 220 atoms; the film is strained by −3.3% and −3.8% in the plane and +1.4% along its normal", "values": {"valence_offset_eV": 2.16, "conduction_offset_eV": 1.92, "work_of_separation_J_per_m2": 1.54, "shortest_distance_across_A": 1.47, "interface_dipole_eV": 0.17, "alignment": "staggered (type II), with the lower conduction edge in TiO₂ and the higher valence edge in SiC"}, "standard_errors": {"valence_offset_eV": 0.06, "conduction_offset_eV": 0.06}, "definitions": {"valence_offset_eV": "The film's valence edge less the substrate's.", "conduction_offset_eV": "The film's conduction edge less the substrate's.", "work_of_separation_J_per_m2": "The energy to part the interface into two relaxed slabs, with the film still strained.", "shortest_distance_across_A": "The shortest distance between an atom of the substrate and one of the film.", "interface_dipole_eV": "How far joining raises the film's levels against the substrate's, from where a common vacuum level puts them.", "standard_errors": "Rough allowances for tied endings, a field in a slab or charge in r²SCAN's bands. They aren't statistical, and leave out the method's own error."}, "search": ["the learned potential PET-MAD, with D3's dispersion, relaxed 32 placings, and has a work of separation of 1.90 J/m² for this one", "TiO₂ ends, before relaxing and in one cell of its face, in O, Ti₂O₂ at 1.3 Å, O at 2.5 Å", "SiC ends, before relaxing and in one cell of its face, in SiC, Si₂C₂ at 0.9 Å, SiC at 1.8 Å, SiC at 2.7 Å"], "other_endings": [], "bonding": "shortest distance across 1.47 Å (C–O, the film's atom first); contacts within 1.17 times their covalent radii and 0.7 Å of both atoms' shortest: C–O 1.7 per nm² at 1.47 Å, Si–O 3.5 per nm² at 1.65–1.69 Å, C–Ti 1.7 per nm² at 2.19 Å, Si–Ti 1.7 per nm² at 2.63 Å", "structure": {"cell_A": [[2.957, 0.0, 0.0], [0.0, 19.463, 0.0], [0.0, 0.0, 51.2]], "symbols": "O Ti Ti O O O O Ti Ti O O O O Ti Ti O O O O Ti Ti O O O O Ti Ti O O O O Ti Ti O O O O Ti Ti O O O O Ti Ti O O O O Ti Ti O O O O Ti Ti O O O O Ti Ti O O O O Ti Ti O O O O Ti Ti O O O O Ti Ti O O O O Ti Ti O O O O Ti Ti O O O O Ti Ti O O O O Ti Ti O O O Si C Si Si C C Si C Si C Si Si C C Si C Si C Si Si C C Si C Si C Si Si C C Si C Si C Si Si C C Si C Si C Si Si C C Si C Si C Si Si C C Si C Si C Si Si C C Si C Si C Si Si C C Si C Si C Si Si C C Si C Si C Si Si C C Si C Si C Si Si C C Si C Si C Si Si C C Si C Si C Si Si C C Si C", "substrate_atoms": 108, "positions_from_the_learned_potential_A": [[0.01, 19.46, 6.56], [0.0, 3.24, 8.01], [1.5, 0.0, 7.62], [1.48, 2.03, 7.69], [1.48, 4.46, 7.69], [0.0, 0.0, 9.1], [0.0, 3.24, 9.81], [0.01, 19.46, 10.95], [1.48, 3.24, 11.17], [1.48, 5.19, 11.06], [1.48, 1.3, 11.06], [0.0, 3.24, 12.35], [0.0, 0.0, 13.05], [0.0, 3.24, 14.32], [1.48, 0.0, 14.32], [1.48, 1.97, 14.32], [1.48, 4.51, 14.32], [0.0, 0.0, 15.59], [0.0, 3.24, 16.29], [0.0, 0.0, 17.56], [1.48, 3.24, 17.56], [1.48, 5.22, 17.56], [1.48, 1.27, 17.56], [0.0, 3.24, 18.83], [0.0, 0.0, 19.54], [0.03, 3.26, 20.71], [1.48, 0.02, 20.72], [1.49, 1.94, 20.77], [1.49, 4.48, 20.86], [0.0, 19.45, 22.11], [0.01, 3.05, 22.73], [0.01, 19.34, 23.91], [1.48, 3.1, 23.89], [1.49, 5.08, 24.06], [1.48, 1.14, 24.26], [0.01, 3.14, 25.21], [0.01, 6.48, 6.56], [0.0, 9.73, 8.01], [1.5, 6.49, 7.62], [1.48, 8.51, 7.69], [1.48, 10.95, 7.69], [0.0, 6.49, 9.1], [0.0, 9.73, 9.81], [0.01, 6.49, 10.95], [1.48, 9.73, 11.17], [1.48, 11.67, 11.06], [1.48, 7.79, 11.06], [0.0, 9.73, 12.35], [0.0, 6.49, 13.05], [0.0, 9.73, 14.32], [1.48, 6.49, 14.32], [1.48, 8.46, 14.32], [1.48, 11.0, 14.32], [0.0, 6.49, 15.59], [0.0, 9.73, 16.29], [0.0, 6.49, 17.56], [1.48, 9.73, 17.56], [1.48, 11.71, 17.56], [1.48, 7.76, 17.56], [0.0, 9.73, 18.83], [0.0, 6.49, 19.54], [0.01, 9.74, 20.71], [1.64, 6.49, 20.9], [1.49, 8.5, 20.93], [1.49, 10.99, 20.93], [0.02, 6.49, 22.16], [0.01, 9.63, 23.29], [2.95, 6.32, 24.35], [1.49, 9.64, 24.35], [1.48, 11.72, 24.08], [1.49, 7.63, 24.52], [1.48, 10.25, 26.07], [0.01, 12.97, 6.56], [0.0, 16.22, 8.01], [1.5, 12.98, 7.62], [1.48, 15.0, 7.69], [1.48, 17.44, 7.69], [0.0, 12.98, 9.1], [0.0, 16.22, 9.81], [0.01, 12.97, 10.95], [1.48, 16.22, 11.17], [1.48, 18.16, 11.06], [1.48, 14.27, 11.06], [0.0, 16.22, 12.35], [0.0, 12.98, 13.05], [0.0, 16.22, 14.32], [1.48, 12.98, 14.32], [1.48, 14.95, 14.32], [1.48, 17.49, 14.32], [0.0, 12.98, 15.59], [0.0, 16.22, 16.29], [0.0, 12.98, 17.56], [1.48, 16.22, 17.56], [1.48, 18.19, 17.56], [1.48, 14.25, 17.56], [0.0, 16.22, 18.83], [0.0, 12.98, 19.54], [0.0, 16.25, 20.74], [1.48, 13.02, 20.77], [1.48, 14.98, 20.8], [1.48, 17.52, 20.8], [0.0, 13.04, 22.02], [0.0, 16.27, 22.76], [2.96, 12.89, 23.92], [1.48, 16.11, 23.94], [1.48, 18.16, 24.19], [1.48, 14.24, 24.01], [0.0, 16.09, 25.27], [0.0, 8.82, 44.48], [0.0, 10.52, 44.64], [1.48, 11.3, 43.99], [1.48, 6.09, 43.61], [1.48, 3.35, 43.7], [1.48, 7.94, 43.9], [0.0, 3.8, 42.8], [0.0, 5.66, 42.68], [1.48, 8.75, 41.97], [1.48, 10.57, 42.03], [0.0, 11.14, 41.08], [0.0, 6.28, 40.96], [0.0, 3.24, 40.99], [0.0, 8.12, 41.06], [1.48, 3.83, 40.09], [1.48, 5.69, 40.06], [0.0, 8.72, 39.25], [0.0, 10.56, 39.27], [1.48, 11.15, 38.34], [1.48, 6.28, 38.31], [1.48, 3.26, 38.32], [1.48, 8.12, 38.32], [0.0, 3.85, 37.39], [0.0, 5.7, 37.38], [1.48, 8.72, 36.55], [1.48, 10.56, 36.57], [0.0, 11.15, 35.64], [0.0, 6.28, 35.61], [0.0, 3.26, 35.62], [0.0, 8.12, 35.62], [1.48, 3.85, 34.69], [1.48, 5.7, 34.68], [0.0, 8.72, 33.85], [0.0, 10.56, 33.87], [1.48, 11.15, 32.94], [1.48, 6.28, 32.91], [1.48, 3.26, 32.92], [1.48, 8.12, 32.92], [0.0, 3.85, 31.99], [0.0, 5.7, 31.98], [1.48, 8.71, 31.16], [1.48, 10.57, 31.18], [0.0, 11.15, 30.24], [0.0, 6.28, 30.18], [0.0, 3.25, 30.24], [0.0, 8.12, 30.27], [1.48, 3.86, 29.32], [1.48, 5.68, 29.23], [0.0, 8.69, 28.46], [0.0, 10.55, 28.48], [1.48, 11.04, 27.53], [1.48, 6.33, 27.37], [1.48, 3.22, 27.54], [1.48, 8.06, 27.71], [0.0, 3.89, 26.68], [0.0, 5.7, 26.47], [0.0, 18.55, 44.48], [0.0, 0.78, 44.64], [1.48, 1.57, 43.99], [1.48, 15.82, 43.61], [1.48, 13.08, 43.7], [1.48, 17.67, 43.9], [0.0, 13.53, 42.8], [0.0, 15.39, 42.68], [1.48, 18.49, 41.97], [1.48, 0.84, 42.03], [0.0, 1.4, 41.08], [0.0, 16.01, 40.96], [0.0, 12.98, 40.99], [0.0, 17.85, 41.06], [1.48, 13.56, 40.09], [1.48, 15.42, 40.06], [0.0, 18.45, 39.25], [0.0, 0.83, 39.27], [1.48, 1.42, 38.34], [1.48, 16.01, 38.31], [1.48, 12.99, 38.32], [1.48, 17.85, 38.32], [0.0, 13.58, 37.39], [0.0, 15.43, 37.38], [1.48, 18.45, 36.55], [1.48, 0.83, 36.57], [0.0, 1.42, 35.64], [0.0, 16.01, 35.61], [0.0, 12.99, 35.62], [0.0, 17.85, 35.62], [1.48, 13.58, 34.69], [1.48, 15.43, 34.68], [0.0, 18.45, 33.85], [0.0, 0.83, 33.87], [1.48, 1.42, 32.94], [1.48, 16.01, 32.91], [1.48, 12.99, 32.92], [1.48, 17.85, 32.92], [0.0, 13.58, 31.99], [0.0, 15.43, 31.98], [1.48, 18.43, 31.15], [1.48, 0.82, 31.19], [0.0, 1.42, 30.3], [0.0, 16.01, 30.19], [0.0, 12.99, 30.21], [0.0, 17.85, 30.24], [1.48, 13.58, 29.25], [1.48, 15.43, 29.23], [2.96, 18.44, 28.41], [0.0, 0.84, 28.55], [1.48, 1.36, 27.67], [1.48, 16.17, 27.48], [1.48, 12.91, 27.47], [1.48, 17.97, 27.52], [0.0, 13.57, 26.58], [0.0, 15.47, 26.58]], "relaxed_positions_A": [[0.01, 19.46, 6.56], [0.0, 3.24, 8.01], [1.5, 0.0, 7.62], [1.48, 2.03, 7.69], [1.48, 4.46, 7.69], [0.0, 0.0, 9.1], [0.0, 3.24, 9.81], [0.01, 19.46, 10.95], [1.48, 3.24, 11.17], [1.48, 5.19, 11.06], [1.48, 1.3, 11.06], [0.0, 3.24, 12.35], [0.0, 0.0, 13.05], [0.0, 3.24, 14.32], [1.48, 0.0, 14.32], [1.48, 1.97, 14.32], [1.48, 4.51, 14.32], [0.0, 0.0, 15.59], [0.0, 3.24, 16.29], [0.0, 0.0, 17.56], [1.48, 3.24, 17.56], [1.48, 5.22, 17.56], [1.48, 1.27, 17.56], [0.0, 3.24, 18.83], [0.0, 0.0, 19.54], [0.02, 3.25, 20.73], [1.48, 0.01, 20.74], [1.49, 1.95, 20.78], [1.49, 4.48, 20.85], [0.0, 19.45, 22.11], [0.01, 3.09, 22.74], [0.01, 19.36, 23.91], [1.49, 3.14, 23.91], [1.49, 5.09, 24.1], [1.49, 1.16, 24.21], [0.01, 3.11, 25.25], [0.01, 6.48, 6.56], [0.0, 9.73, 8.01], [1.5, 6.49, 7.62], [1.48, 8.51, 7.69], [1.48, 10.95, 7.69], [0.0, 6.49, 9.1], [0.0, 9.73, 9.81], [0.01, 6.49, 10.95], [1.48, 9.73, 11.17], [1.48, 11.67, 11.06], [1.48, 7.79, 11.06], [0.0, 9.73, 12.35], [0.0, 6.49, 13.05], [0.0, 9.73, 14.32], [1.48, 6.49, 14.32], [1.48, 8.46, 14.32], [1.48, 11.0, 14.32], [0.0, 6.49, 15.59], [0.0, 9.73, 16.29], [0.0, 6.49, 17.56], [1.48, 9.73, 17.56], [1.48, 11.71, 17.56], [1.48, 7.76, 17.56], [0.0, 9.73, 18.83], [0.0, 6.49, 19.54], [0.01, 9.73, 20.72], [1.64, 6.49, 20.92], [1.49, 8.49, 20.92], [1.49, 10.98, 20.93], [0.03, 6.49, 22.17], [0.01, 9.6, 23.32], [2.97, 6.34, 24.44], [1.49, 9.68, 24.39], [1.49, 11.7, 24.08], [1.49, 7.63, 24.58], [1.48, 10.21, 26.12], [0.01, 12.97, 6.56], [0.0, 16.22, 8.01], [1.5, 12.98, 7.62], [1.48, 15.0, 7.69], [1.48, 17.44, 7.69], [0.0, 12.98, 9.1], [0.0, 16.22, 9.81], [0.01, 12.97, 10.95], [1.48, 16.22, 11.17], [1.48, 18.16, 11.06], [1.48, 14.27, 11.06], [0.0, 16.22, 12.35], [0.0, 12.98, 13.05], [0.0, 16.22, 14.32], [1.48, 12.98, 14.32], [1.48, 14.95, 14.32], [1.48, 17.49, 14.32], [0.0, 12.98, 15.59], [0.0, 16.22, 16.29], [0.0, 12.98, 17.56], [1.48, 16.22, 17.56], [1.48, 18.19, 17.56], [1.48, 14.25, 17.56], [0.0, 16.22, 18.83], [0.0, 12.98, 19.54], [0.0, 16.23, 20.78], [1.48, 13.01, 20.81], [1.48, 14.98, 20.8], [1.48, 17.52, 20.79], [0.0, 13.05, 22.03], [0.01, 16.28, 22.77], [2.96, 12.9, 24.02], [1.48, 16.11, 23.99], [1.48, 18.16, 24.17], [1.49, 14.24, 24.03], [0.01, 16.09, 25.31], [0.01, 8.78, 44.55], [0.01, 10.48, 44.71], [1.49, 11.27, 44.06], [1.48, 6.05, 43.68], [1.48, 3.32, 43.76], [1.49, 7.9, 43.97], [0.01, 3.77, 42.87], [0.01, 5.63, 42.75], [1.49, 8.72, 42.04], [1.49, 10.54, 42.1], [0.01, 11.1, 41.15], [0.01, 6.25, 41.02], [0.01, 3.21, 41.06], [0.01, 8.08, 41.12], [1.49, 3.79, 40.16], [1.49, 5.66, 40.13], [0.01, 8.69, 39.32], [0.01, 10.53, 39.34], [1.49, 11.12, 38.41], [1.49, 6.25, 38.38], [1.49, 3.22, 38.39], [1.49, 8.09, 38.39], [0.01, 3.82, 37.46], [0.01, 5.66, 37.45], [1.49, 8.69, 36.62], [1.49, 10.53, 36.64], [0.01, 11.12, 35.71], [0.01, 6.25, 35.68], [0.01, 3.22, 35.69], [0.01, 8.09, 35.69], [1.49, 3.82, 34.76], [1.49, 5.66, 34.75], [0.01, 8.69, 33.92], [0.01, 10.53, 33.94], [1.49, 11.12, 33.01], [1.49, 6.25, 32.98], [1.49, 3.22, 32.99], [1.49, 8.09, 32.99], [0.01, 3.82, 32.06], [0.01, 5.66, 32.05], [1.49, 8.68, 31.23], [1.49, 10.52, 31.24], [0.01, 11.12, 30.31], [0.01, 6.25, 30.25], [0.01, 3.21, 30.3], [0.01, 8.08, 30.33], [1.49, 3.82, 29.39], [1.49, 5.65, 29.29], [0.01, 8.67, 28.53], [0.01, 10.51, 28.54], [1.49, 11.03, 27.59], [1.49, 6.29, 27.44], [1.49, 3.18, 27.59], [1.49, 8.04, 27.75], [0.01, 3.86, 26.72], [0.01, 5.67, 26.52], [0.01, 18.51, 44.55], [0.01, 0.75, 44.71], [1.49, 1.54, 44.06], [1.48, 15.78, 43.68], [1.48, 13.05, 43.76], [1.49, 17.64, 43.97], [0.01, 13.5, 42.87], [0.01, 15.36, 42.75], [1.49, 18.45, 42.04], [1.49, 0.81, 42.1], [0.01, 1.37, 41.15], [0.01, 15.98, 41.02], [0.01, 12.94, 41.06], [0.01, 17.81, 41.12], [1.49, 13.53, 40.16], [1.49, 15.39, 40.13], [0.01, 18.42, 39.32], [0.01, 0.8, 39.34], [1.49, 1.38, 38.41], [1.49, 15.98, 38.38], [1.49, 12.95, 38.39], [1.49, 17.82, 38.39], [0.01, 13.55, 37.46], [0.01, 15.39, 37.45], [1.49, 18.42, 36.62], [1.49, 0.8, 36.64], [0.01, 1.38, 35.71], [0.01, 15.98, 35.68], [0.01, 12.95, 35.69], [0.01, 17.82, 35.69], [1.49, 13.55, 34.76], [1.49, 15.39, 34.75], [0.01, 18.42, 33.92], [0.01, 0.8, 33.94], [1.49, 1.38, 33.01], [1.49, 15.98, 32.98], [1.49, 12.95, 32.99], [1.49, 17.82, 32.99], [0.01, 13.55, 32.06], [0.01, 15.39, 32.05], [1.49, 18.39, 31.22], [1.49, 0.78, 31.25], [0.01, 1.39, 30.38], [0.01, 15.98, 30.25], [0.01, 12.96, 30.27], [0.01, 17.82, 30.3], [1.49, 13.54, 29.31], [1.49, 15.4, 29.3], [2.97, 18.41, 28.5], [0.01, 0.79, 28.61], [1.49, 1.36, 27.8], [1.49, 16.1, 27.55], [1.49, 12.89, 27.52], [1.49, 17.93, 27.62], [0.01, 13.52, 26.57], [0.01, 15.44, 26.63]], "largest_force_eV_per_A": 0.131}, "notes_on_the_results": {"known_limit": "The crystals have begun to react or mix, which the values include, where atoms have lost at least half of their shortest bonds to their own crystal and are bonded to the other: 1 O of TiO₂ (from Ti to Si).", "warnings": ["The slab of TiO₂ carries a field, by which its levels are put 0.37 eV lower at the interface than in its middle. The values are less sure for that.", "Alone, the slab of SiC has states deep in its gap, as a face that isn't fully reconstructed does. Its bare levels, the dipole and the work may therefore be far from a real surface's.", "The joined cell has next to no gap in r²SCAN, so the offsets depend on how the states there are filled.", "The interface has rearranged, moving an atom of O in TiO₂ by 1.7 Å. The work includes that, and another search could end elsewhere."]}, "run_times": ["structure search with the learned potential PET-MAD and D3 (220 atoms): 531 s on 16 vCPUs (AMD EPYC).", "r²SCAN+rVV10 potentials and edges of a bulk crystal in our DFT code, 2 runs (6 to 8 atoms): 4 to 9 s each on 16 vCPUs (AMD EPYC).", "HSE06 band edges of a bulk crystal in our DFT code, 2 runs (6 to 8 atoms): 6 s each on 16 vCPUs (AMD EPYC).", "r²SCAN+rVV10 relaxation of a slab in our DFT code, 3 runs (108 to 220 atoms): 114 to 3,188 s each on 16 vCPUs (AMD EPYC, Intel Xeon).", "r²SCAN+rVV10 single point of a slab in our DFT code, 3 runs (108 to 220 atoms): 94 to 311 s each on 16 vCPUs (AMD EPYC, Intel Xeon)."]}